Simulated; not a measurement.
{"subject": "Diffusion of Cl in place of Si, with one Si vacancy, along the coincidence interface of tetragonal MoSi2(110) with Si-terminated 3C-SiC(111)", "series": ["Vacancies, alone or with a guest, diffusing along the coincidence interface of tetragonal MoSi2(110) with Si-terminated 3C-SiC(111), in which the moving element changes", "Diffusion of Cl in place of Si, with one Si vacancy, along interfaces of MoSi2 (C11b), in which the liner or cap changes"], "method": "Plane-wave PAW r²SCAN, at a cutoff of 450 eV, with no spin–orbit coupling, zero-point energy, tunnelling or entropy. The periodic cell has 144 sites and one defect, 9.0 Å from its images. Its size is fixed, as are the atoms at its second interface, 13.5 Å away through the MoSi2 and 10.5 Å on the other side. The perfect crystal's cell has 81 sites, and meshes that are about as dense. The perfect crystal's lowest form was also relaxed in r²SCAN in a cell of 432 sites. That changes its lowest energy by -0.29 eV in r²SCAN, -0.27 eV in PBEsol and -0.32 eV in RPBE, and the segregation energies count from there. The perfect crystal's barriers are still the smaller cell's. A learned potential proposed the defect's forms and the hops between them, some of several atoms at once, from 4.5 Å into the MoSi2, where heights are negative, to 1.0 Å beyond the interface. Any Si site of the SiC in that zone counted as the wire's do. The guest wasn't tried on the other sites of the SiC or inside that, where it may lie lower. An optimiser of ours then relaxed on r²SCAN's forces the forms that might be lowest, and the forms and saddles of the lowest routes, aiming at 0.03 eV/Å, on 6 k-points and with a Gaussian smearing of 0.25 eV. Those runs had no spin. It passed by those of the host's hops that the potential, corrected by the case's DFT results, put about 0.3 eV or more under their route's top. For some lesser hop it found only a path that stays under the route's top, and no saddle. Hops in which atoms pass from site to site in a ring round the cell, or that take an antisite about half its width from the rest of the defect, were left out. Each relaxed hop was traced from end to end, in steps that move no atom by more than about 1 Å, so a short one may have no points but its ends and its top. No frequencies were calculated. Each energy is a single point on 35 k-points, with a search for lower electronic states, extrapolated from a smearing of 0.15 eV. There the program solves a few k-points and interpolates to the rest, and the search's trials take a coarser mesh. The other methods are such single points on r²SCAN's deciding structures, on 35 k-points, scaled to their own volume of MoSi2: PBEsol (390 eV, lengths × 0.9978) and RPBE (390 eV, lengths × 1.0101). Lengths, charges and moments are r²SCAN's. A route is a chain of hops that carries Cl on without end, at least partly along the named direction, and its migration barrier is its highest point over that defect's lowest form. A guest and its vacancy or extra atom travel together, within about half the cell's width, so routes on which they part are left out. Of the host's atoms only Si was sent from site to site, so forms and routes with antisites weren't sought, though any that turned up count. They could raise or lower the barrier. Each migration barrier counts from the lowest state in its own cell, so where the interface binds the mover it can have a higher one than the crystal and still carry more.", "known_errors": "In random cases without a gap, a second search, twice as hard and on another potential, changed the easiest direction's value by 0.03 eV on average (2% of the mean value), and by over 0.1 eV in 4 of 32, and the other direction's by 0.02 eV on average (1% of the mean value), and by over 0.1 eV in 3 of 32. In tests, mostly of metals' grain boundaries, a new search in a cell of about twice the area changed the easiest direction's value by 0.15 eV on average (8% of the mean value), and by over 0.1 eV in 7 of 12, and the other direction's by 0.13 eV on average (6% of the mean value), and by over 0.1 eV in 3 of 11. One ordered boundary or interface at 0 K isn't a real one, which is more disordered and has many routes. In MoSi2 and WSi2 a defect's energy can converge slowly with the cell's size. So a weak binding's sign may differ at a lower coverage. ", "lab_check": "This sort missed its lab check, of activation energies along wires' interfaces. Differences between liners or caps were off by 0.39 eV, or 128% of their measured size. Real liners and caps are often amorphous, and ours are crystals.", "clean_interface": {"method": "r²SCAN", "surface_cells_of_wire_and_partner": [4, 9], "angle_between_their_shortest_lattice_vectors_deg": 0.1, "wire_strain_percent": 0, "partner_principal_strains_percent": [-2.0, -2.3], "wire_thickness_A": 13.5, "partner_thickness_A": 10.5, "wire_atoms_in_a_full_layer": 12, "wire_atoms_added_at_the_interface": 0, "wires_outer_layers": [{"atoms": 12, "spacing_from_the_partners_first_layer_A": 2.42}], "pairs_across_the_interface": {"Mo-C": {"shortest_A": 3.04}, "Mo-Si": {"shortest_A": 2.52, "within_3.18_A": {"pairs_per_nm2": 9.9, "mean_A": 2.78}}, "Si-C": {"shortest_A": 3.09}, "Si-Si": {"shortest_A": 2.34, "within_2.66_A": {"pairs_per_nm2": 2.8, "mean_A": 2.4}}}, "work_of_separation_J_m2": 3.28, "work_of_parting_one_layer_within_the_wire_J_m2": 4.05, "found_by": "learned potentials' searches over translations and the number of the wire's formula units, with the lowest forms relaxed in r²SCAN. The orientation and termination were chosen, and the interface was kept sharp."}, "doubts": ["Some of these results are doubtful; see the notes after them."], "in_the_perfect_crystal": [{"defect": "Cl in place of Si, with one Si vacancy", "searched": {"PET-MAD": {"starts": 42, "forms": 12, "paths": 19}, "r²SCAN": {"forms": 3, "paths": 2}}, "forms": [{"form": "A", "Cl": {"neighbours_A": {"Mo": [2.43, 2.43, 2.43, 2.43]}, "next_atom_beyond_those_A": 3.02, "Voronoi_volume_A3": 16.5, "from_the_nearest_Si_site_A": 0.59, "Bader_charge_e": -0.71}, "emptiest_Si_site_before_it_was_emptied": {"neighbours_A": {"Si": [2.58, 2.63, 2.63, 2.63, 2.63, 3.2, 3.2, 3.2, 3.2], "Mo": [2.6, 2.6, 2.6, 2.6, 2.62]}, "next_atom_beyond_those_A": 4.11, "Voronoi_volume_A3": 13.4}, "nearest_atom_to_that_site_now_A": 1.98, "Cl_to_that_A": 1.98, "over_the_lowest_form_eV": {"r²SCAN": 0.0}}, {"form": "B", "Cl": {"neighbours_A": {"Mo": [2.41, 2.49, 2.68, 2.69, 3.11], "Si": [2.66, 2.67, 2.84, 2.93, 3.0, 3.0]}, "next_atom_beyond_those_A": 3.44, "Voronoi_volume_A3": 16.1, "from_the_nearest_Si_site_A": 0.42, "Bader_charge_e": -0.68}, "emptiest_Si_site_before_it_was_emptied": {"neighbours_A": {"Si": [2.58, 2.63, 2.63, 2.63, 2.63, 3.2, 3.2, 3.2, 3.2], "Mo": [2.6, 2.6, 2.6, 2.6, 2.62]}, "next_atom_beyond_those_A": 4.11, "Voronoi_volume_A3": 13.4}, "nearest_atom_to_that_site_now_A": 2.21, "Cl_to_that_A": 2.21, "over_the_lowest_form_eV": {"r²SCAN": 0.45}}, {"form": "C", "Cl": {"neighbours_A": {"Mo": [2.54, 2.54, 2.56, 2.56, 2.69], "Si": [2.64, 2.74, 2.74, 2.8, 2.8]}, "next_atom_beyond_those_A": 3.23, "Voronoi_volume_A3": 14.2, "from_the_nearest_Si_site_A": 0.08, "Bader_charge_e": -0.72}, "emptiest_Si_site_before_it_was_emptied": {"neighbours_A": {"Si": [2.58, 2.63, 2.63, 2.63, 2.63, 3.2, 3.2, 3.2, 3.2], "Mo": [2.6, 2.6, 2.6, 2.6, 2.62]}, "next_atom_beyond_those_A": 4.11, "Voronoi_volume_A3": 13.4}, "nearest_atom_to_that_site_now_A": 2.45, "Cl_to_that_A": 3.15, "over_the_lowest_form_eV": {"r²SCAN": 0.92}}], "main_hops": [{"hop": 1, "between_forms": ["B", "B"], "atoms_that_move_A": [["Cl", 1.8]], "Cl_at_the_top": {"neighbours_A": {"Mo": [2.32, 2.32], "Si": [2.71, 2.72, 2.73, 2.73]}, "next_atom_beyond_those_A": 3.25, "Voronoi_volume_A3": 17.3, "Bader_charge_e": -0.69}, "top_over_its_two_ends_eV": {"r²SCAN": [0.76, 0.76]}, "top_over_the_lowest_form_eV": {"r²SCAN": 1.21}}, {"hop": 2, "between_forms": ["B", "C"], "atoms_that_move_A": [["Si", 2.57]], "Si_at_the_top": {"neighbours_A": {"Si": [2.33, 2.4], "Mo": [2.37, 2.44, 2.67], "Cl": [2.88]}, "next_atom_beyond_those_A": 3.09, "Voronoi_volume_A3": 16.4, "Bader_charge_e": 0.0}, "top_over_its_two_ends_eV": {"r²SCAN": [1.07, 0.61]}, "top_over_the_lowest_form_eV": {"r²SCAN": 1.52}}], "lowest_route_in_any_direction": {"hops_in_a_repeat": 10, "repeat_A": 4.53, "highest_hop": 2, "migration_barrier_eV": {"r²SCAN": 1.52, "PBEsol": 1.41, "RPBE": 1.37}}}], "at_the_interface": [{"defect": "Cl in place of Si, with one Si vacancy", "searched": {"PET-MAD": {"starts": 272, "forms": 212, "paths": 432}, "r²SCAN": {"forms": 37, "paths": 26, "further_tops_looked_at": 14}}, "forms": [{"form": "A", "Cl": {"height_A": -0.64, "neighbours_A": {"Si": [2.12], "Mo": [2.43, 2.48]}, "next_atom_beyond_those_A": 3.04, "Voronoi_volume_A3": 19.2, "from_the_nearest_Si_site_A": 1.29, "Bader_charge_e": -0.84}, "emptiest_Si_site_before_it_was_emptied": {"height_A": -1.27, "neighbours_A": {"Si": [2.52, 2.56, 2.57, 2.62, 2.87, 2.93, 3.14, 3.18], "Mo": [2.58, 2.61, 2.63, 2.63], "C": [3.15]}, "next_atom_beyond_those_A": 3.47, "Voronoi_volume_A3": 14.1}, "nearest_atom_to_that_site_now_A": 1.6, "Cl_to_that_A": 1.6, "over_the_lowest_form_eV": {"r²SCAN": 0.0}}, {"form": "B", "Cl": {"height_A": -0.64, "neighbours_A": {"Si": [2.15], "Mo": [2.42, 2.5]}, "next_atom_beyond_those_A": 2.94, "Voronoi_volume_A3": 19.1, "from_the_nearest_Si_site_A": 1.34, "Bader_charge_e": -0.83}, "emptiest_Si_site_before_it_was_emptied": {"height_A": -1.14, "neighbours_A": {"Mo": [2.58, 2.63, 2.63, 2.69], "Si": [2.58, 2.63, 2.66, 2.66, 2.69]}, "next_atom_beyond_those_A": 2.96, "Voronoi_volume_A3": 14.4}, "nearest_atom_to_that_site_now_A": 1.62, "Cl_to_that_A": 1.62, "over_the_lowest_form_eV": {"r²SCAN": 1.0}}, {"form": "C", "Cl": {"height_A": -1.33, "neighbours_A": {"Mo": [2.43, 2.44, 2.63, 2.69], "Si": [2.66, 2.68, 2.74, 2.76, 2.99]}, "next_atom_beyond_those_A": 3.09, "Voronoi_volume_A3": 14.5, "from_the_nearest_Si_site_A": 0.26, "Bader_charge_e": -0.66}, "emptiest_Si_site_before_it_was_emptied": {"height_A": -1.04, "neighbours_A": {"Si": [2.34, 2.62, 2.66, 2.67, 2.7], "Mo": [2.61, 2.62, 2.69, 2.71]}, "next_atom_beyond_those_A": 3.28, "Voronoi_volume_A3": 14.3}, "nearest_atom_to_that_site_now_A": 2.27, "Cl_to_that_A": 4.47, "over_the_lowest_form_eV": {"r²SCAN": 3.27}}], "main_hops": [{"hop": 1, "between_forms": ["B", "C"], "atoms_that_move_A": [["Si", 2.7], ["Cl", 1.3]], "Cl_at_the_top": {"height_A": -1.34, "neighbours_A": {"Mo": [2.43, 2.45, 2.68, 2.75], "Si": [2.63, 2.69, 2.77, 2.96, 3.01, 3.04]}, "next_atom_beyond_those_A": 3.1, "Voronoi_volume_A3": 15.1, "Bader_charge_e": -0.66}, "top_over_its_two_ends_eV": {"r²SCAN": [2.51, 0.24]}, "top_over_the_lowest_form_eV": {"r²SCAN": 3.51}}], "lowest_route_along_[-111]": {"hops_in_a_repeat": 23, "repeat_A": {"[-111]": 4.54, "the normal to [-111]": 7.84}, "highest_hop": 1, "migration_barrier_eV": {"r²SCAN": 3.51, "PBEsol": 2.89, "RPBE": 3.12}}, "lowest_route_along_the_normal_to_[-111]": {"hops_in_a_repeat": 23, "repeat_A": {"[-111]": 4.54, "the normal to [-111]": 7.84}, "highest_hop": 1, "migration_barrier_eV": {"r²SCAN": 3.51, "PBEsol": 2.89, "RPBE": 3.12}}}], "result": {"in the perfect crystal": {"migration_barrier_eV": {"r²SCAN": 1.52, "PBEsol": 1.41, "RPBE": 1.37}}, "along [-111]": {"migration_barrier_eV": {"r²SCAN": 3.51, "PBEsol": 2.89, "RPBE": 3.12}}, "along the normal to [-111]": {"migration_barrier_eV": {"r²SCAN": 3.51, "PBEsol": 2.89, "RPBE": 3.12}}, "segregation_energy_eV_negative_if_bound": {"r²SCAN": -3.28, "PBEsol": -2.73, "RPBE": -2.91}, "easiest_top_over_the_lowest_state_in_the_perfect_crystal_eV": {"r²SCAN": 0.23, "PBEsol": 0.16, "RPBE": 0.21}, "easiest_direction_less_the_perfect_crystal_eV": {"r²SCAN": 1.99, "PBEsol": 1.48, "RPBE": 1.75}, "agreement": "The methods agree on the sign. In r²SCAN, PBEsol and RPBE the migration barrier is higher along the interface. They span 0.51 eV, or 26% of the largest.", "with_the_segregation_energy_counted": {"about": "That difference plus the segregation energy is the change in the activation energy of the flux that this defect carries, while it's dilute and in equilibrium with the perfect crystal. A strongly bound one soon fills its sites, and then gains less. Another defect may carry more.", "easiest_direction_less_the_perfect_crystal_eV": {"r²SCAN": -1.29, "PBEsol": -1.25, "RPBE": -1.16}, "agreement": "The methods agree on the sign. In r²SCAN, PBEsol and RPBE that flux has a lower activation energy along the interface. They span 0.13 eV, or 10% of the largest."}, "log10_rates": {"about": "The common logarithm of (kT/h) exp(−E/kT), per second, with that migration barrier as E. The prefactor is assumed, and entropies and correlation are left out, so it may be off by a few powers of ten. It's for a defect that is already there.", "at_100_C": {"easiest direction": {"r²SCAN": -34.5, "PBEsol": -26.1, "RPBE": -29.2, "spread": 8.4}, "perfect crystal": {"r²SCAN": -7.6, "PBEsol": -6.2, "RPBE": -5.6, "spread": 2.0}}, "at_400_C": {"easiest direction": {"r²SCAN": -13.1, "PBEsol": -8.5, "RPBE": -10.2, "spread": 4.6}, "perfect crystal": {"r²SCAN": 1.8, "PBEsol": 2.6, "RPBE": 2.9, "spread": 1.1}}}}, "structures": {"of": "Cl in place of Si, with one Si vacancy, at the interface, relaxed in r²SCAN", "cell_A": [[9.0347, 0.0, 0.0], [4.4959, 7.8367, 0.0], [-0.4958, 0.0552, 24.0466]], "interface_at_z_A": 12.02, "symbols": "Mo Mo Mo Mo C C C C C C C C C Si Si Si Si Si Si Si Si Si Si Si Si Si Si Si Si Si Mo Mo Mo Mo Mo Mo Mo Mo Mo Mo Mo Mo Mo Mo Mo Mo Mo Mo Mo Mo C C C C C C C C C C C C C C C C C C C C C C C C C C C Si Si Si Si Si Si Si Si Si Si Si Si Si Si Si Si Si Si Si Si Si Si Si Si Si Si Si Si Si Si Si Si Si Si Si Si Si Si Si Si Si Si Si Si Si Si Si Si Si Si Si Si Si Si Si Si Si Si Si Si Si Si Si Si Si Cl", "lowest_form_A": [[0.6, 0.37, 23.58], [5.13, 0.35, 23.55], [2.84, 4.3, 23.55], [7.38, 4.29, 23.73], [2.94, 1.72, 21.39], [5.98, 6.99, 21.56], [4.38, 4.33, 21.5], [9.02, 1.74, 21.56], [11.99, 6.96, 21.32], [10.52, 4.35, 21.49], [5.92, 1.68, 21.5], [8.99, 6.99, 21.49], [7.46, 4.34, 21.49], [2.88, 1.68, 23.28], [9.58, 2.96, 23.5], [7.33, 1.66, 23.64], [5.14, 2.99, 23.62], [5.07, 5.56, 23.64], [11.91, 6.91, 23.2], [9.64, 5.6, 23.67], [7.32, 6.86, 23.5], [4.45, 2.6, 20.82], [7.48, 7.83, 20.81], [5.95, 5.2, 20.93], [1.46, 2.62, 20.82], [4.48, 7.85, 20.84], [2.94, 5.21, 20.77], [7.46, 2.6, 20.94], [10.46, 7.82, 20.77], [8.96, 5.22, 20.91], [6.71, 6.15, 1.8], [11.24, 6.16, 1.8], [4.46, 2.23, 1.77], [8.98, 2.24, 1.8], [7.84, 4.16, 4.05], [3.32, 4.16, 4.03], [5.59, 0.25, 4.03], [1.07, 0.24, 4.03], [8.96, 2.18, 6.28], [4.44, 2.17, 6.26], [11.21, 6.09, 6.26], [6.7, 6.08, 6.27], [1.02, 0.16, 8.49], [5.6, 0.2, 8.47], [3.28, 4.08, 8.49], [7.84, 4.09, 8.55], [6.62, 5.92, 10.68], [11.27, 5.97, 10.73], [4.44, 2.16, 10.67], [8.83, 2.14, 10.92], [7.52, 4.43, 13.93], [6.05, 1.84, 13.88], [9.05, 7.04, 13.86], [4.51, 4.46, 13.82], [3.0, 1.86, 13.93], [6.02, 7.06, 13.95], [10.52, 4.43, 13.88], [9.05, 1.82, 14.0], [12.06, 7.06, 13.9], [7.51, 6.14, 16.44], [6.0, 3.54, 16.43], [4.51, 0.92, 16.4], [4.5, 6.14, 16.42], [3.0, 3.55, 16.4], [1.51, 0.93, 16.46], [10.52, 6.14, 16.4], [9.01, 3.54, 16.46], [7.52, 0.92, 16.45], [7.48, 7.85, 18.94], [5.96, 5.25, 19.0], [4.48, 2.63, 18.93], [4.48, 7.87, 18.95], [2.96, 5.25, 18.9], [1.46, 2.64, 18.94], [10.48, 7.86, 18.9], [9.0, 5.25, 18.99], [7.48, 2.62, 19.0], [8.98, 7.48, 1.73], [2.19, 0.92, 1.71], [4.47, 7.47, 1.7], [6.72, 0.9, 1.77], [6.72, 3.54, 1.82], [4.42, 4.85, 1.77], [2.22, 3.54, 1.73], [8.98, 4.85, 1.82], [10.11, 5.48, 4.02], [7.82, 6.77, 4.03], [5.58, 5.48, 4.02], [12.34, 6.77, 4.04], [7.86, 1.55, 4.03], [5.56, 2.84, 4.02], [3.33, 1.55, 4.01], [10.09, 2.85, 4.03], [2.18, 3.48, 6.3], [8.95, 4.78, 6.32], [6.71, 3.48, 6.29], [4.42, 4.77, 6.28], [4.44, 7.4, 6.3], [6.7, 0.86, 6.3], [8.95, 7.4, 6.28], [2.18, 0.86, 6.28], [3.3, 1.46, 8.52], [10.08, 2.73, 8.64], [7.84, 1.49, 8.58], [5.55, 2.78, 8.53], [5.56, 5.39, 8.52], [12.32, 6.71, 8.55], [10.06, 5.44, 8.59], [7.82, 6.73, 8.56], [4.46, 7.36, 10.79], [6.62, 0.67, 10.76], [6.64, 3.39, 10.79], [4.42, 4.71, 10.73], [2.18, 3.39, 10.82], [9.03, 4.67, 10.81], [9.0, 5.28, 13.25], [7.59, 2.7, 13.26], [10.57, 7.94, 13.22], [6.06, 5.34, 13.18], [4.52, 2.7, 13.17], [7.52, 7.95, 13.5], [2.96, 5.33, 13.16], [1.46, 2.68, 13.26], [4.53, 7.95, 13.27], [9.03, 7.01, 15.79], [7.51, 4.4, 15.8], [6.02, 1.81, 15.78], [6.0, 7.03, 15.83], [4.5, 4.42, 15.73], [3.0, 1.82, 15.8], [12.04, 7.03, 15.79], [10.51, 4.4, 15.78], [9.03, 1.8, 15.86], [4.49, 0.9, 18.29], [7.49, 6.11, 18.34], [5.99, 3.51, 18.34], [1.49, 0.9, 18.32], [4.48, 6.12, 18.31], [2.98, 3.52, 18.29], [7.5, 0.9, 18.33], [10.49, 6.12, 18.3], [8.98, 3.52, 18.35], [3.12, 0.19, 11.38]], "top_of_the_easiest_route_A": [[0.6, 0.37, 23.58], [5.13, 0.35, 23.55], [2.84, 4.3, 23.55], [7.38, 4.29, 23.73], [2.94, 1.72, 21.39], [5.98, 6.99, 21.56], [4.38, 4.33, 21.5], [9.02, 1.74, 21.56], [11.99, 6.96, 21.32], [10.52, 4.35, 21.49], [5.92, 1.68, 21.5], [8.99, 6.99, 21.49], [7.46, 4.34, 21.49], [2.88, 1.68, 23.28], [9.58, 2.96, 23.5], [7.33, 1.66, 23.64], [5.14, 2.99, 23.62], [5.07, 5.56, 23.64], [11.91, 6.91, 23.2], [9.64, 5.6, 23.67], [7.32, 6.86, 23.5], [4.45, 2.6, 20.82], [7.48, 7.83, 20.81], [5.95, 5.2, 20.93], [1.46, 2.62, 20.82], [4.48, 7.85, 20.84], [2.94, 5.21, 20.77], [7.46, 2.6, 20.94], [10.46, 7.82, 20.77], [8.96, 5.22, 20.91], [6.75, 6.17, 1.81], [11.28, 6.16, 1.81], [4.5, 2.24, 1.78], [9.02, 2.25, 1.81], [7.91, 4.18, 4.07], [3.39, 4.18, 4.05], [5.66, 0.27, 4.04], [1.14, 0.27, 4.04], [9.07, 2.2, 6.32], [4.54, 2.21, 6.29], [11.32, 6.11, 6.3], [6.81, 6.13, 6.28], [1.2, 0.2, 8.56], [5.71, 0.23, 8.52], [3.46, 4.15, 8.59], [7.94, 4.14, 8.54], [6.86, 6.11, 10.85], [11.37, 6.11, 10.74], [4.54, 2.19, 10.61], [9.17, 2.01, 10.93], [7.38, 4.4, 14.01], [5.93, 1.76, 13.86], [8.89, 7.02, 13.85], [4.39, 4.39, 13.77], [2.87, 1.76, 13.84], [5.87, 7.02, 14.0], [10.35, 4.41, 13.84], [8.91, 1.79, 13.98], [11.92, 7.01, 13.92], [7.42, 6.12, 16.46], [5.9, 3.5, 16.43], [4.41, 0.9, 16.39], [4.4, 6.1, 16.43], [2.89, 3.51, 16.35], [1.42, 0.91, 16.45], [10.42, 6.12, 16.4], [8.92, 3.51, 16.48], [7.43, 0.89, 16.45], [7.44, 7.84, 18.94], [5.92, 5.24, 19.0], [4.42, 2.62, 18.93], [4.44, 7.85, 18.95], [2.91, 5.22, 18.89], [1.42, 2.63, 18.94], [10.43, 7.84, 18.9], [8.95, 5.24, 19.0], [7.44, 2.6, 19.01], [9.02, 7.49, 1.73], [2.23, 0.93, 1.7], [4.51, 7.48, 1.71], [6.75, 0.91, 1.77], [6.76, 3.55, 1.83], [4.46, 4.86, 1.77], [2.26, 3.55, 1.73], [9.01, 4.86, 1.82], [10.19, 5.5, 4.02], [7.9, 6.79, 4.02], [5.66, 5.5, 4.03], [12.42, 6.79, 4.03], [7.93, 1.58, 4.03], [5.64, 2.86, 4.02], [3.41, 1.58, 4.01], [10.16, 2.87, 4.03], [2.28, 3.51, 6.29], [9.06, 4.82, 6.31], [6.83, 3.52, 6.31], [4.52, 4.8, 6.29], [4.55, 7.43, 6.29], [6.81, 0.89, 6.29], [9.07, 7.43, 6.28], [2.28, 0.89, 6.28], [3.43, 1.51, 8.51], [10.18, 2.83, 8.66], [8.0, 1.53, 8.6], [5.74, 2.8, 8.52], [5.75, 5.48, 8.46], [12.45, 6.76, 8.57], [10.22, 5.45, 8.61], [7.97, 6.74, 8.57], [9.16, 7.39, 10.77], [2.42, 0.85, 10.8], [4.55, 7.38, 10.88], [6.76, 0.95, 10.74], [2.24, 3.42, 10.86], [7.51, 3.78, 11.06], [8.79, 5.28, 13.2], [7.43, 2.69, 13.34], [10.44, 7.85, 13.2], [5.96, 5.32, 13.24], [4.4, 2.6, 13.14], [7.33, 7.82, 13.23], [2.82, 5.28, 13.18], [1.34, 2.65, 13.24], [4.4, 7.9, 13.34], [8.91, 7.0, 15.77], [7.41, 4.38, 15.85], [5.93, 1.76, 15.78], [5.9, 7.0, 15.84], [4.41, 4.38, 15.71], [2.9, 1.76, 15.74], [11.93, 7.0, 15.8], [10.4, 4.38, 15.75], [8.93, 1.78, 15.86], [4.43, 0.88, 18.28], [7.43, 6.1, 18.35], [5.93, 3.49, 18.34], [1.44, 0.89, 18.32], [4.42, 6.1, 18.31], [2.92, 3.49, 18.26], [7.45, 0.88, 18.33], [10.43, 6.1, 18.29], [8.93, 3.5, 18.36], [4.64, 4.62, 10.68]]}, "notes_on_the_results": {"doubts": ["For Cl in place of Si, with one Si vacancy, at the interface: in this narrow cell it can travel through its periodic image, by a closed row of displaced atoms or by leaving a part of itself behind, which is no lone defect's route. Such forms, and the hops whose proposed paths do so, were set aside. "]}, "run_times": ["search for forms and paths on the learned potential PET-MAD, 2 runs (143 atoms): 257 to 1,808 s each on 16 vCPUs (AMD EPYC, Intel Xeon).", "r²SCAN relaxations of forms, paths and saddles in the DFT code, 15 runs (143 atoms): 24 to 241 s each on one H100.", "force constants on the learned potential PET-MAD, from which DFT's optimiser starts, 10 runs (143 atoms): 39 to 315 s each on 8 vCPUs (AMD EPYC, Intel Xeon).", "search for forms and paths on the learned potential PET-MAD, 16 runs (80 to 143 atoms): 3 to 714 s each on 8 vCPUs (AMD EPYC, Intel Xeon).", "r²SCAN single point, with a search for lower electronic states, in the DFT code, 6 runs (143 to 432 atoms): 32 to 69 s each on one H100.", "PBEsol stresses of the perfect crystal, for its lattice, in the DFT code (3 atoms): 20 s on 16 vCPUs (AMD EPYC).", "PBEsol single point, with a search for lower electronic states, in the DFT code, 4 runs (143 to 432 atoms): 20 to 34 s each on one H100.", "RPBE stresses of the perfect crystal, for its lattice, in the DFT code (3 atoms): 19 s on 16 vCPUs (AMD EPYC).", "RPBE single point, with a search for lower electronic states, in the DFT code, 4 runs (143 to 432 atoms): 20 to 35 s each on one H100.", "r²SCAN single point, with a search for lower electronic states, in the DFT code (144 atoms): 37 s on one H200.", "PBEsol single point, with a search for lower electronic states, in the DFT code (144 atoms): 16 s on one H200.", "RPBE single point, with a search for lower electronic states, in the DFT code (144 atoms): 18 s on one H200.", "r²SCAN relaxations of forms, paths and saddles in the DFT code, 5 runs (80 atoms): 183 to 661 s each on 8 vCPUs (AMD EPYC, Intel Xeon).", "r²SCAN single point, with a search for lower electronic states, in the DFT code, 7 runs (80 to 81 atoms): 231 to 427 s each on 8 vCPUs (AMD EPYC, AMD EPYC 9755).", "PBEsol single point, with a search for lower electronic states, in the DFT code, 4 runs (80 to 81 atoms): 130 to 169 s each on 8 vCPUs (AMD EPYC, AMD EPYC 9755, Intel Xeon).", "RPBE single point, with a search for lower electronic states, in the DFT code, 4 runs (80 to 81 atoms): 136 to 194 s each on 8 vCPUs (AMD EPYC, AMD EPYC 9755).", "r²SCAN relaxation (80 atoms): 69 s on 8 vCPUs (AMD EPYC).", "rev-vdW-DF2 stresses of the perfect crystal, for its lattice, in the DFT code (3 atoms): 36 s on 16 vCPUs (Intel Xeon).", "rev-vdW-DF2 single point, with a search for lower electronic states, in the DFT code, 2 runs (80 to 81 atoms): 119 to 162 s each on 8 vCPUs (AMD EPYC).", "r²SCAN relaxation (431 atoms): 20 s on one H100.", "rev-vdW-DF2 single point, with a search for lower electronic states, in the DFT code, 2 runs (431 to 432 atoms): 26 to 34 s each on one H100."]}